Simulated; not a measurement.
{"formula": "SrCuCmS3", "space_group": "Cmcm", "property": "effective masses", "method": {"name": "r²SCAN without spin–orbit coupling or phonons, as the bare bands' conductivity masses, averaged over each edge's carriers at 300 K", "program": "The DFT code and BoltzTraP2 26.3.1", "known_error": "We have no test on magnets or on f bands, whose masses depend strongly on the functional."}, "notes": ["A carrier's mass is the harmonic mean over directions.", "The distance to the next band is the least at one k-point, among the states within 0.1 eV of the edge.", "The moments are held in their order, which a real crystal may have lost at 300 K. Another order, even of nearly the same energy, can halve or double a heavy mass.", "In reality an actinide's 5f bands are much changed by spin–orbit coupling and by correlation, which are left out, so the figures for any edge that is made of them are only a rough guide.", "The remaining notes are on the crystal's structure and ground state.", "Nearly all the compounds of Cm from which the hull is built are copies of like elements' compounds, so a missing competing phase is likelier than usual.", "The gap in r²SCAN is typically 20 to 30% too narrow, by our tests.", "r²SCAN can choose the wrong magnetic order, or give one to a crystal that really has none."], "structure": {"cell": {"a": 3.978, "b": 13.018, "c": 10.439}, "sites": [["Sr", "4c", 0, 0.2512, 0.25], ["Cu", "4c", 0, 0.5273, 0.25], ["Cm", "4a", 0, 0, 0], ["S", "4c", 0, 0.924, 0.25], ["S", "8f", 0, 0.3623, 0.575]], "relaxed_in": "r²SCAN", "starting_structure": "a guess, made by putting other elements into another crystal's structure, with its cell estimated from like compounds, by learned potentials and a fit to DFT's volumes"}, "values": {"electron_mass_mₑ": 0.75, "electron_masses_by_direction_mₑ": {"along a": 0.5, "along b": 0.94, "along c": 1.1}, "electron_density_of_states_mass_mₑ": 0.78, "effective_density_of_conduction_states_at_300_K_per_cm3": 1.7e+19, "distance_to_the_next_conduction_band_of_its_spin_eV": 0.42, "hole_mass_mₑ": 1.6, "hole_masses_by_direction_mₑ": {"along a": 1.0, "along c": 1.7, "along b": 2.6}, "hole_density_of_states_mass_mₑ": 2.0, "effective_density_of_valence_states_at_300_K_per_cm3": 7e+19, "distance_to_the_next_valence_band_of_its_spin_eV": 0.0}, "ground_state": {"method": "r²SCAN", "program": "dft", "energy_above_hull_meV_per_atom": 0, "magnetic_order": "antiferromagnetic"}, "notes_on_the_results": {"notes": ["The magnetic cell is twice as large as the crystal's primitive cell. That folds the bands, so the next band can be the same one, brought from another wavevector."]}, "run_times": {"this_property": ["r²SCAN single point with band energies, 8 runs (24 atoms, 96 k-points, spin-polarised): from 99 s (bands at 27 k-points) to 9.4 min (bands at 263 k-points) on 16 vCPUs (Intel Xeon), summing to 31 min.", "BoltzTraP2, band interpolation and Boltzmann transport (24 atoms, 14 bands, 525 irreducible k-points): 14 s on 4 vCPUs (Intel Xeon).", "Together these used 8.3 vCPU-hours."]}}